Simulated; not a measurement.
{"series": "Wet etching by HO₂⁻, as an oxidant, with 3 further water molecules: Si–H, with H or GeH₃ on the centre", "what_changes": "the number of GeH₃ groups on the centre", "about": "These values are gathered from the members' own records, and the series may have further members that aren't given here. A pair of members is compared in the methods that have both. The methods disagree on it if two put it in opposite orders, each by more than any stated margin, and it's otherwise too close to tell if one is within that margin. Signs are counted likewise. A percentage is null where the mean size is within the margin. Agreement between methods doesn't show that they're right.", "quantities": [{"quantity": "the free-energy barrier at 25 °C, in kJ/mol, as the largest rise from the separate reactants, their complex or an intermediate", "methods_and_checks": ["Each cluster is a free molecule, whose name gives the bond that breaks after a dash, or as atoms 1 and 2 of its SMILES, and one step's rate isn't a film's etch rate. The functionals' values are def2-TZVPD single points by PySCF 2.15.1, in SMD water unless another continuum is named, on B3LYP-D4's structures, which a learned potential proposed, and with B3LYP-D4's vibrations. Any CCSD(T) is Psi4 1.11's DLPNO, with MP2's correction to the basis limit and ωB97M-V's solvation. The separate reactants are the cluster alone, and the etchant with its waters, each at 1 mol/L but for water, which is pure. Every method's barrier is along the path whose top is the lowest found by ωB97M-V, though it may start from a minimum beside that path, and every method's highest free energy is on that same path, which needn't be the lowest by the other methods. These calculations missed their check against measurements. ωB97M-V's barriers are 13 kJ/mol (17%) off on average for molecules in water, and order 49 of 53 clearly different pairs rightly, but its differences are about as far off as the measured ones are large. Against films' etch rates it's 27 kJ/mol (30%) off for Si, Ge and their compounds, and 44 (54%) too low for metals' oxides. It orders only 24 of 35 clear pairs of films rightly, and wrongly makes nitride faster than silica in dilute HF, and Ge slower than Si in H₂O₂.", "In our oxidations by peroxides, ωB97M-V is on average 14 kJ/mol (about 12% of the barrier) above CCSD(T) at 100 highest saddles whose O–O is over 1.7 Å, by up to 49, but on average level with it at 292 shorter ones. So a barrier with a long O–O is probably too high, and its choice between two mechanisms with unlike O–O lengths is unreliable.", "The products' complex is the lowest oxidised form that was found, which may lie further steps beyond the last saddle."], "members": [{"member": "SiH₃–H", "note": "Oxidation in several steps.", "ωB97M-V": 95.7, "PBE0-D3(BJ)": 79.9, "r²SCAN-D4": 48.9, "LC-ωPBE-D3(BJ)": 118.3, "CCSD(T)": 83.9, "ωB97M-V in C-PCM": 88.5}, {"member": "SiH₂(GeH₃)–H", "note": "Oxidation in several steps.", "ωB97M-V": 98.4, "PBE0-D3(BJ)": 81.7, "r²SCAN-D4": 49.9, "LC-ωPBE-D3(BJ)": 121.7, "CCSD(T)": 83.4, "ωB97M-V in C-PCM": 88.9}, {"member": "SiH(GeH₃)₂–H", "note": "Oxidation in several steps.", "ωB97M-V": 101.5, "PBE0-D3(BJ)": 85.4, "r²SCAN-D4": 52.4, "LC-ωPBE-D3(BJ)": 128.7, "ωB97M-V in C-PCM": 91.6}, {"member": "Si(GeH₃)₃–H", "note": "Oxidation in several steps.", "ωB97M-V": 107.5, "PBE0-D3(BJ)": 92.0, "r²SCAN-D4": 58.2, "LC-ωPBE-D3(BJ)": 136.2, "ωB97M-V in C-PCM": 99.2}], "agreement": {"margin": 4.0, "all methods": {"on_each_member's_sign": {"agree": 4, "disagree": 0}, "on_each_pair's_order": {"agree": 3, "disagree": 0, "too_close_to_tell": 3}}, "PBE0-D3(BJ) against ωB97M-V": {"on_each_member's_sign": {"agree": 4, "disagree": 0}, "on_each_pair's_order": {"agree": 4, "disagree": 0, "too_close_to_tell": 2}, "mean_difference": -16.0, "mean_absolute_difference_as_percent_of_the_mean_size": 15.9, "mean_absolute_difference_in_changes_between_members_as_percent_of_their_mean_size": 10.1}, "r²SCAN-D4 against ωB97M-V": {"on_each_member's_sign": {"agree": 4, "disagree": 0}, "on_each_pair's_order": {"agree": 3, "disagree": 0, "too_close_to_tell": 3}, "mean_difference": -48.4, "mean_absolute_difference_as_percent_of_the_mean_size": 48.1, "mean_absolute_difference_in_changes_between_members_as_percent_of_their_mean_size": 21.0}, "LC-ωPBE-D3(BJ) against ωB97M-V": {"on_each_member's_sign": {"agree": 4, "disagree": 0}, "on_each_pair's_order": {"agree": 4, "disagree": 0, "too_close_to_tell": 2}, "mean_difference": 25.4, "mean_absolute_difference_as_percent_of_the_mean_size": 25.3, "mean_absolute_difference_in_changes_between_members_as_percent_of_their_mean_size": 57.7}, "ωB97M-V in C-PCM against ωB97M-V": {"on_each_member's_sign": {"agree": 4, "disagree": 0}, "on_each_pair's_order": {"agree": 3, "disagree": 0, "too_close_to_tell": 3}, "mean_difference": -8.73, "mean_absolute_difference_as_percent_of_the_mean_size": 8.7, "mean_absolute_difference_in_changes_between_members_as_percent_of_their_mean_size": 24.2}, "CCSD(T) against ωB97M-V": {"on_each_member's_sign": {"agree": 2, "disagree": 0}, "on_each_pair's_order": {"agree": 0, "disagree": 0, "too_close_to_tell": 1}, "mean_difference": -13.4, "mean_absolute_difference_as_percent_of_the_mean_size": 13.8, "mean_absolute_difference_in_changes_between_members_as_percent_of_their_mean_size": null}}}, {"quantity": "the path's highest free energy above the separate reactants at 25 °C, in kJ/mol", "methods_and_checks": ["Each cluster is a free molecule, whose name gives the bond that breaks after a dash, or as atoms 1 and 2 of its SMILES, and one step's rate isn't a film's etch rate. The functionals' values are def2-TZVPD single points by PySCF 2.15.1, in SMD water unless another continuum is named, on B3LYP-D4's structures, which a learned potential proposed, and with B3LYP-D4's vibrations. Any CCSD(T) is Psi4 1.11's DLPNO, with MP2's correction to the basis limit and ωB97M-V's solvation. The separate reactants are the cluster alone, and the etchant with its waters, each at 1 mol/L but for water, which is pure. Every method's barrier is along the path whose top is the lowest found by ωB97M-V, though it may start from a minimum beside that path, and every method's highest free energy is on that same path, which needn't be the lowest by the other methods. These calculations missed their check against measurements. ωB97M-V's barriers are 13 kJ/mol (17%) off on average for molecules in water, and order 49 of 53 clearly different pairs rightly, but its differences are about as far off as the measured ones are large. Against films' etch rates it's 27 kJ/mol (30%) off for Si, Ge and their compounds, and 44 (54%) too low for metals' oxides. It orders only 24 of 35 clear pairs of films rightly, and wrongly makes nitride faster than silica in dilute HF, and Ge slower than Si in H₂O₂.", "In our oxidations by peroxides, ωB97M-V is on average 14 kJ/mol (about 12% of the barrier) above CCSD(T) at 100 highest saddles whose O–O is over 1.7 Å, by up to 49, but on average level with it at 292 shorter ones. So a barrier with a long O–O is probably too high, and its choice between two mechanisms with unlike O–O lengths is unreliable.", "The products' complex is the lowest oxidised form that was found, which may lie further steps beyond the last saddle."], "members": [{"member": "SiH₃–H", "ωB97M-V": 95.7, "PBE0-D3(BJ)": 79.9, "r²SCAN-D4": 48.9, "LC-ωPBE-D3(BJ)": 118.3, "CCSD(T)": 83.9, "ωB97M-V in C-PCM": 88.5}, {"member": "SiH₂(GeH₃)–H", "ωB97M-V": 98.4, "PBE0-D3(BJ)": 81.7, "r²SCAN-D4": 49.9, "LC-ωPBE-D3(BJ)": 121.7, "CCSD(T)": 83.4, "ωB97M-V in C-PCM": 88.9}, {"member": "SiH(GeH₃)₂–H", "ωB97M-V": 101.5, "PBE0-D3(BJ)": 85.4, "r²SCAN-D4": 52.4, "LC-ωPBE-D3(BJ)": 128.7, "ωB97M-V in C-PCM": 91.6}, {"member": "Si(GeH₃)₃–H", "ωB97M-V": 107.5, "PBE0-D3(BJ)": 92.0, "r²SCAN-D4": 58.2, "LC-ωPBE-D3(BJ)": 136.2, "ωB97M-V in C-PCM": 99.2}], "agreement": {"margin": 4.0, "all methods": {"on_each_member's_sign": {"agree": 4, "disagree": 0}, "on_each_pair's_order": {"agree": 3, "disagree": 0, "too_close_to_tell": 3}}, "PBE0-D3(BJ) against ωB97M-V": {"on_each_member's_sign": {"agree": 4, "disagree": 0}, "on_each_pair's_order": {"agree": 4, "disagree": 0, "too_close_to_tell": 2}, "mean_difference": -16.0, "mean_absolute_difference_as_percent_of_the_mean_size": 15.9, "mean_absolute_difference_in_changes_between_members_as_percent_of_their_mean_size": 10.1}, "r²SCAN-D4 against ωB97M-V": {"on_each_member's_sign": {"agree": 4, "disagree": 0}, "on_each_pair's_order": {"agree": 3, "disagree": 0, "too_close_to_tell": 3}, "mean_difference": -48.4, "mean_absolute_difference_as_percent_of_the_mean_size": 48.1, "mean_absolute_difference_in_changes_between_members_as_percent_of_their_mean_size": 21.0}, "LC-ωPBE-D3(BJ) against ωB97M-V": {"on_each_member's_sign": {"agree": 4, "disagree": 0}, "on_each_pair's_order": {"agree": 4, "disagree": 0, "too_close_to_tell": 2}, "mean_difference": 25.4, "mean_absolute_difference_as_percent_of_the_mean_size": 25.3, "mean_absolute_difference_in_changes_between_members_as_percent_of_their_mean_size": 57.7}, "ωB97M-V in C-PCM against ωB97M-V": {"on_each_member's_sign": {"agree": 4, "disagree": 0}, "on_each_pair's_order": {"agree": 3, "disagree": 0, "too_close_to_tell": 3}, "mean_difference": -8.73, "mean_absolute_difference_as_percent_of_the_mean_size": 8.7, "mean_absolute_difference_in_changes_between_members_as_percent_of_their_mean_size": 24.2}, "CCSD(T) against ωB97M-V": {"on_each_member's_sign": {"agree": 2, "disagree": 0}, "on_each_pair's_order": {"agree": 0, "disagree": 0, "too_close_to_tell": 1}, "mean_difference": -13.4, "mean_absolute_difference_as_percent_of_the_mean_size": 13.8, "mean_absolute_difference_in_changes_between_members_as_percent_of_their_mean_size": null}}}]}